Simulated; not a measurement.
{"material": "Fm-3m PbS(100) on F-43m ErAuSn(100)", "family": "junctions of semiconductors and insulators", "design": {"substrate": "ErAuSn", "film": "PbS", "fit": 1}, "method": "One abrupt interface between two stoichiometric slabs in vacuum, at 0 K, with the film strained to the substrate. Indices are on the axes of each space group's standard setting. Each crystal was relaxed beforehand in r²SCAN+rVV10 in VASP. The learned potential PET-MAD ranked its faces and endings, and with D3 chose the arrangement, and but for magnetic metals and some other magnets set the film's thinning and inner displacements and each slab's far face, which DFT holds as they are. r²SCAN+rVV10 in our DFT code (PAW, 480 eV, dipole correction) relaxed up to 6 Å on each side of the interface, and the same atoms of each slab alone, for up to three pairs of endings. The values are those of the pair with the highest work of separation less the cost of its two cuts, which is the potential's less what the bare slabs gain in DFT. Band edges are those of the unstrained bulk crystals in HSE06, plus any spin–orbit shift, lined up by the atoms' potentials in each slab's middle, and followed to the interface along any field there. The spin–orbit shifts of ErAuSn and PbS are HSE06's own, on that build. They're how far the whole zone's edges move, against the mean potential, when the coupling is turned on.", "check_against_measurements": {"summary": "The valence offsets were compared with published measurements on 103 pairs, whatever face was measured, and the conduction offsets on 40, many of them derived from measured gaps. They were 0.91 and 0.93 eV off (root mean square). Half of the valence offsets were within 0.38 eV, but 19 missed by over 1 eV, and the worst by 3.9 eV. Sorted afterwards, those with a face that is said to be made neutral by a partly filled plane, or with a warning of a field, did no better than predicting no change, and those with a gap of over 6 eV were about 1.2 eV off. The work and the dipole are unchecked. About a fifth of the library was added after this comparison: most of its magnets, ordered alloys and semimetals, every crystal of over 24 atoms, and those with Pr, Nd or a noble gas.", "properties": {"valence offset": {"bar": "missed, with a mean error in a change of 0.92 eV, against a bar of 0.35 and 1.76 for predicting no change", "least_change_taken_as_resolved": "0.95 eV"}, "conduction offset": {"bar": "missed, with a mean error in a change of 0.70 eV, against a bar of 0.35 and 1.42 for predicting no change", "least_change_taken_as_resolved": "0.95 eV"}}}, "known_limit": "Where our DFT code holds a lanthanide's 4f shell in the core, it uses pslibrary's PAW files with an added f projector. That projector was set by agreement with VASP, so a repeat in VASP isn't wholly independent. Our DFT code often warns that a k-mesh, which is shifted off Γ, lacks the crystal's symmetry. For 107 bulk crystals with that warning, the HSE06 gaps were within 0.1 eV of VASP's. Its effect on the slabs is untested.", "warnings": ["The 4f electrons of Er are held in the core, as for a trivalent atom, by pslibrary's PAW files with an added f projector that was set by agreement with VASP.", "Nothing tests how far the two crystals would react in time, or whether this interface could be grown. Other faces, endings or oxygen contents can give very different values."], "caution": "Some of these results are doubtful; see the notes after them.", "substrate": {"formula": "ErAuSn", "space_group": "F-43m", "lattice_lengths_A": [6.618, 6.618, 6.618], "face": "(100)", "cells_in_the_ending": 2, "outer_planes_before_relaxing": "Au, Er₂Sn₂ at 1.7 Å", "on_the_relaxed_bare_face": "each element's outermost atom lies at a depth of 0.0 Å for Au, 1.0 Å for Sn and 1.2 Å for Er", "hse06_gap_eV": 0.02, "r2scan_rvv10_gap_without_spin_orbit_coupling_eV": 0.1, "spin_orbit_coupling_included": true, "bare_ionisation_energy_eV": 3.86, "bare_electron_affinity_eV": 3.83}, "film": {"formula": "PbS", "space_group": "Fm-3m", "lattice_lengths_A": [5.944, 5.944, 5.944], "face": "(100)", "cells_in_the_ending": 1, "outer_planes_before_relaxing": "PbS, PbS at 3.0 Å", "on_the_relaxed_bare_face": "each element's outermost atom lies at a depth of 0.0 Å for Pb and 0.1 Å for S", "note": "The lattice lengths are the unstrained crystal's, and the bare levels the strained film's.", "hse06_gap_eV": 0.3, "r2scan_rvv10_gap_without_spin_orbit_coupling_eV": 0.59, "spin_orbit_coupling_included": true, "bare_ionisation_energy_eV": 4.38, "bare_electron_affinity_eV": 4.07}, "fit": "5 cells of PbS(100) on 4 of ErAuSn(100), with [031] along [01-1], in 87.6 Å² and 164 atoms; the film is strained by −0.4% and −0.4% in the plane and +0.4% along its normal", "values": {"valence_offset_eV": null, "conduction_offset_eV": null, "work_of_separation_J_per_m2": 0.78, "shortest_distance_across_A": 2.6, "interface_dipole_eV": null, "alignment": null}, "standard_errors": {"valence_offset_eV": null, "conduction_offset_eV": null, "interface_dipole_eV": null}, "definitions": {"valence_offset_eV": "The film's valence edge less the substrate's.", "conduction_offset_eV": "The film's conduction edge less the substrate's.", "work_of_separation_J_per_m2": "The energy to part the interface into two relaxed slabs, with the film still strained.", "shortest_distance_across_A": "The shortest distance between an atom of the substrate and one of the film.", "interface_dipole_eV": "How far joining raises the film's levels against the substrate's, from where a common vacuum level puts them.", "standard_errors": "Rough allowances for tied endings, a field in a slab, charge in r²SCAN's bands or a semimetal's gap on the k-mesh. They aren't statistical, and leave out the method's own error."}, "search": ["the learned potential PET-MAD, with D3's dispersion, relaxed 32 placings, and has a work of separation of 0.84 J/m² for this one", "ErAuSn(100) is made neutral by a partly filled outer plane, and ends, before relaxing and in 2 cells of its face, in Au, Er₂Sn₂ at 1.7 Å", "PbS ends, before relaxing and in one cell of its face, in PbS, PbS at 3.0 Å", "the potential has no spin, and was given Y in place of Er"], "other_endings": [], "bonding": "shortest distance across 2.60 Å (S–Au, the film's atom first); contacts within 1.17 times their covalent radii and 0.7 Å of both atoms' shortest: S–Au 2.3 per nm² at 2.60–2.62 Å, S–Er 2.3 per nm² at 2.77 Å, Pb–Au 2.3 per nm² at 2.88–2.89 Å, Pb–Sn 2.3 per nm² at 3.17–3.22 Å", "structure": {"cell_A": [[0.0, 9.359, 0.0], [-9.359, 0.0, 0.0], [0.0, 0.0, 60.48]], "symbols": "Au Er Sn Er Sn Au Au Er Sn Er Sn Au Au Er Sn Er Sn Au Au Er Sn Er Sn Au Au Er Sn Er Sn Au Au Er Sn Er Sn Au Au Er Sn Er Sn Au Au Er Sn Er Sn Au Au Er Sn Er Sn Au Au Er Sn Er Sn Au Au Er Sn Er Sn Au Au Er Sn Er Sn Au Au Er Sn Er Sn Au Au Er Sn Er Sn Au Pb S Pb S Pb S Pb S Pb S Pb S Pb S Pb S Pb S Pb S Pb S Pb S Pb S Pb S Pb S Pb S Pb S Pb S Pb S Pb S Pb S Pb S Pb S Pb S Pb S Pb S Pb S Pb S Pb S Pb S Pb S Pb S Pb S Pb S Pb S Pb S Pb S Pb S Pb S Pb S", "substrate_atoms": 84, "positions_from_the_learned_potential_A": [[-2.34, 4.68, 7.38], [-0.21, 0.01, 8.69], [-2.34, 2.26, 8.6], [-9.16, 4.68, 8.7], [-7.02, 2.42, 8.6], [-0.0, 7.02, 10.35], [-0.0, 2.34, 10.35], [-2.34, 7.02, 12.03], [-9.35, 4.68, 12.04], [-2.34, 2.34, 12.03], [-0.01, 0.0, 12.04], [-2.34, 4.68, 13.72], [-7.02, 4.68, 13.72], [-9.36, 0.0, 15.38], [-2.34, 2.34, 15.38], [-9.36, 4.68, 15.38], [-7.02, 2.34, 15.38], [-9.36, 7.02, 17.03], [-9.36, 2.34, 17.03], [-7.02, 2.34, 18.69], [-9.36, 4.68, 18.69], [-2.34, 2.34, 18.69], [-9.36, 0.0, 18.69], [-2.34, 4.68, 20.34], [-7.02, 4.68, 20.34], [-9.36, 0.0, 22.0], [-2.34, 2.34, 22.0], [-0.0, 4.68, 22.0], [-7.02, 2.34, 22.0], [-9.36, 7.02, 23.65], [-9.36, 2.34, 23.65], [-7.02, 2.37, 25.34], [-0.0, 4.69, 25.38], [-2.34, 2.36, 25.32], [-9.36, 9.35, 25.32], [-2.34, 4.68, 27.05], [-7.01, 4.68, 27.09], [-0.02, 9.09, 28.67], [-2.37, 2.34, 28.67], [-9.36, 4.88, 28.86], [-7.01, 2.31, 28.67], [-0.03, 2.18, 30.02], [-7.02, 9.36, 7.38], [-4.89, 4.68, 8.69], [-7.02, 6.94, 8.6], [-4.48, 0.0, 8.7], [-2.34, 7.1, 8.6], [-4.68, 2.35, 10.35], [-4.68, 7.02, 10.35], [-7.02, 2.34, 12.03], [-4.67, 0.0, 12.04], [-7.02, 7.02, 12.03], [-4.69, 4.68, 12.04], [-7.02, 0.0, 13.72], [-2.34, 0.0, 13.72], [-4.68, 4.68, 15.38], [-7.02, 7.02, 15.38], [-4.68, 0.0, 15.38], [-2.34, 7.02, 15.38], [-4.68, 2.34, 17.03], [-4.68, 7.02, 17.03], [-2.34, 7.02, 18.69], [-4.68, 0.0, 18.69], [-7.02, 7.02, 18.69], [-4.68, 4.68, 18.69], [-7.02, 0.0, 20.34], [-2.34, 0.0, 20.34], [-4.68, 4.68, 22.0], [-7.02, 7.02, 22.0], [-4.68, 0.0, 22.0], [-2.34, 7.02, 22.0], [-4.68, 2.34, 23.65], [-4.68, 7.02, 23.65], [-2.34, 6.99, 25.32], [-4.68, 0.01, 25.33], [-7.02, 6.99, 25.34], [-4.67, 4.67, 25.37], [-7.02, 9.36, 26.99], [-2.34, 9.35, 26.97], [-4.69, 4.47, 28.89], [-7.02, 7.05, 28.68], [-4.65, 0.26, 28.67], [-2.32, 7.0, 28.69], [-4.64, 7.17, 30.05], [-1.52, 7.55, 53.1], [-4.32, 8.49, 53.05], [-4.33, 8.49, 50.27], [-1.52, 7.56, 50.31], [-1.52, 7.56, 47.16], [-4.33, 8.5, 47.16], [-4.33, 8.5, 44.18], [-1.52, 7.56, 44.18], [-1.52, 7.56, 41.2], [-4.33, 8.5, 41.2], [-4.33, 8.5, 38.21], [-1.52, 7.56, 38.21], [-1.43, 7.54, 35.21], [-4.31, 8.47, 35.27], [-4.35, 8.63, 32.46], [-1.3, 7.61, 32.35], [-7.13, 0.06, 53.1], [-0.58, 1.01, 53.05], [-0.58, 1.01, 50.27], [-7.13, 0.07, 50.31], [-7.14, 0.07, 47.16], [-0.59, 1.01, 47.16], [-0.59, 1.01, 44.18], [-7.14, 0.07, 44.18], [-7.14, 0.07, 41.2], [-0.59, 1.01, 41.2], [-0.59, 1.01, 38.21], [-7.14, 0.07, 38.21], [-7.16, 0.07, 35.23], [-0.6, 1.05, 35.24], [-0.81, 0.89, 32.41], [-7.09, 0.02, 32.44], [-9.01, 3.81, 53.1], [-2.45, 4.75, 53.05], [-2.45, 4.75, 50.27], [-9.0, 3.81, 50.31], [-9.01, 3.82, 47.16], [-2.46, 4.75, 47.16], [-2.46, 4.75, 44.18], [-9.01, 3.82, 44.18], [-9.01, 3.82, 41.2], [-2.46, 4.75, 41.2], [-2.46, 4.75, 38.21], [-9.01, 3.82, 38.21], [-8.96, 3.86, 35.31], [-2.45, 4.76, 35.1], [-2.39, 4.91, 32.2], [-9.07, 4.23, 31.57], [-5.26, 5.68, 53.1], [-8.07, 6.62, 53.05], [-8.07, 6.62, 50.27], [-5.26, 5.69, 50.31], [-5.27, 5.69, 47.16], [-8.07, 6.63, 47.16], [-8.07, 6.63, 44.18], [-5.27, 5.69, 44.18], [-5.27, 5.69, 41.2], [-8.07, 6.63, 41.2], [-8.07, 6.63, 38.21], [-5.27, 5.69, 38.21], [-5.31, 5.63, 35.31], [-8.03, 6.59, 35.29], [-7.82, 6.77, 31.82], [-5.15, 5.16, 31.56], [-3.39, 1.94, 53.1], [-6.19, 2.88, 53.05], [-6.2, 2.88, 50.27], [-3.39, 1.94, 50.31], [-3.39, 1.95, 47.16], [-6.2, 2.88, 47.16], [-6.2, 2.88, 44.18], [-3.39, 1.95, 44.18], [-3.39, 1.95, 41.2], [-6.2, 2.88, 41.2], [-6.2, 2.88, 38.21], [-3.39, 1.95, 38.21], [-3.47, 1.98, 35.19], [-6.23, 2.91, 35.28], [-6.46, 2.67, 31.8], [-3.54, 1.8, 32.31]], "relaxed_positions_A": [[-2.34, 4.68, 7.38], [-0.21, 0.01, 8.69], [-2.34, 2.26, 8.6], [-9.16, 4.68, 8.7], [-7.02, 2.42, 8.6], [-0.0, 7.02, 10.35], [-0.0, 2.34, 10.35], [-2.34, 7.02, 12.03], [-9.35, 4.68, 12.04], [-2.34, 2.34, 12.03], [-0.01, 0.0, 12.04], [-2.34, 4.68, 13.72], [-7.02, 4.68, 13.72], [-9.36, 0.0, 15.38], [-2.34, 2.34, 15.38], [-9.36, 4.68, 15.38], [-7.02, 2.34, 15.38], [-9.36, 7.02, 17.03], [-9.36, 2.34, 17.03], [-7.02, 2.34, 18.69], [-9.36, 4.68, 18.69], [-2.34, 2.34, 18.69], [-9.36, 0.0, 18.69], [-2.34, 4.68, 20.34], [-7.02, 4.68, 20.34], [-9.36, 0.0, 22.0], [-2.34, 2.34, 22.0], [0.0, 4.68, 22.0], [-7.02, 2.34, 22.0], [-9.36, 7.02, 23.65], [-9.36, 2.34, 23.65], [-7.02, 2.37, 25.31], [-0.0, 4.68, 25.36], [-2.33, 2.37, 25.31], [-9.36, 9.36, 25.28], [-2.35, 4.67, 27.02], [-7.02, 4.69, 27.03], [-0.04, 9.14, 28.52], [-2.44, 2.32, 28.68], [-9.37, 4.86, 28.79], [-6.96, 2.3, 28.61], [-0.0, 2.19, 29.86], [-7.02, 9.36, 7.38], [-4.89, 4.68, 8.69], [-7.02, 6.94, 8.6], [-4.48, 0.0, 8.7], [-2.34, 7.1, 8.6], [-4.68, 2.35, 10.35], [-4.68, 7.02, 10.35], [-7.02, 2.34, 12.03], [-4.67, 0.0, 12.04], [-7.02, 7.02, 12.03], [-4.69, 4.68, 12.04], [-7.02, 0.0, 13.72], [-2.34, 0.0, 13.72], [-4.68, 4.68, 15.38], [-7.02, 7.02, 15.38], [-4.68, 0.0, 15.38], [-2.34, 7.02, 15.38], [-4.68, 2.34, 17.03], [-4.68, 7.02, 17.03], [-2.34, 7.02, 18.69], [-4.68, 0.0, 18.69], [-7.02, 7.02, 18.69], [-4.68, 4.68, 18.69], [-7.02, 0.0, 20.34], [-2.34, 0.0, 20.34], [-4.68, 4.68, 22.0], [-7.02, 7.02, 22.0], [-4.68, 0.0, 22.0], [-2.34, 7.02, 22.0], [-4.68, 2.34, 23.65], [-4.68, 7.02, 23.65], [-2.35, 6.98, 25.31], [-4.68, -0.0, 25.27], [-7.02, 6.99, 25.31], [-4.68, 4.67, 25.36], [-7.02, 9.36, 26.9], [-2.35, 9.36, 26.88], [-4.69, 4.5, 28.81], [-7.09, 7.07, 28.63], [-4.65, 0.21, 28.52], [-2.26, 7.03, 28.68], [-4.68, 7.17, 29.9], [-1.5, 7.54, 53.02], [-4.3, 8.49, 52.96], [-4.31, 8.49, 50.19], [-1.5, 7.55, 50.23], [-1.5, 7.55, 47.08], [-4.31, 8.49, 47.08], [-4.31, 8.49, 44.1], [-1.5, 7.55, 44.1], [-1.5, 7.55, 41.11], [-4.31, 8.49, 41.11], [-4.31, 8.49, 38.13], [-1.5, 7.55, 38.13], [-1.43, 7.54, 35.13], [-4.29, 8.46, 35.17], [-4.34, 8.62, 32.37], [-1.3, 7.63, 32.31], [-7.11, 0.06, 53.02], [-0.56, 1.0, 52.96], [-0.56, 1.0, 50.19], [-7.11, 0.06, 50.23], [-7.12, 0.07, 47.08], [-0.57, 1.0, 47.08], [-0.57, 1.0, 44.1], [-7.12, 0.07, 44.1], [-7.12, 0.07, 41.11], [-0.57, 1.0, 41.11], [-0.57, 1.0, 38.13], [-7.12, 0.07, 38.13], [-7.14, 0.08, 35.15], [-0.59, 1.05, 35.16], [-0.77, 0.91, 32.32], [-7.06, 0.03, 32.37], [-8.99, 3.8, 53.02], [-2.43, 4.74, 52.96], [-2.44, 4.74, 50.19], [-8.98, 3.81, 50.23], [-8.99, 3.81, 47.08], [-2.44, 4.75, 47.08], [-2.44, 4.75, 44.1], [-8.99, 3.81, 44.1], [-8.99, 3.81, 41.11], [-2.44, 4.75, 41.11], [-2.44, 4.75, 38.13], [-8.99, 3.81, 38.13], [-8.95, 3.87, 35.22], [-2.43, 4.76, 35.02], [-2.4, 4.9, 32.1], [-9.08, 4.23, 31.48], [-5.24, 5.67, 53.02], [-8.05, 6.61, 52.96], [-8.05, 6.61, 50.19], [-5.24, 5.68, 50.23], [-5.25, 5.68, 47.08], [-8.05, 6.62, 47.08], [-8.05, 6.62, 44.1], [-5.25, 5.68, 44.1], [-5.25, 5.68, 41.11], [-8.05, 6.62, 41.11], [-8.05, 6.62, 38.13], [-5.25, 5.68, 38.13], [-5.3, 5.63, 35.22], [-8.01, 6.59, 35.2], [-7.79, 6.75, 31.76], [-5.14, 5.14, 31.47], [-3.37, 1.93, 53.02], [-6.17, 2.87, 52.96], [-6.18, 2.87, 50.19], [-3.37, 1.94, 50.23], [-3.37, 1.94, 47.08], [-6.18, 2.87, 47.08], [-6.18, 2.87, 44.1], [-3.37, 1.94, 44.1], [-3.37, 1.94, 41.11], [-6.18, 2.87, 41.11], [-6.18, 2.87, 38.13], [-3.37, 1.94, 38.13], [-3.45, 1.99, 35.13], [-6.22, 2.91, 35.2], [-6.51, 2.71, 31.72], [-3.47, 1.79, 32.31]], "largest_force_eV_per_A": 0.032}, "notes_on_the_results": {"warnings": ["ErAuSn's bare levels, and so the dipole, are those of its partly filled plane, and may be far from a real surface's. So may the line-up, where the crystals hardly bond.", "Spin–orbit coupling may close or invert ErAuSn's gap, so its edges may be out by a few tenths of an eV.", "Spin–orbit coupling may close or invert PbS's gap, so its edges may be out by a few tenths of an eV.", "The comparison with measurements had no search of the whole zone, and took every spin–orbit shift from r²SCAN, so it doesn't test how the edges of ErAuSn and PbS are found here."], "why_null": "Values of valence_offset_eV, conduction_offset_eV, interface_dipole_eV and alignment that aren't known to be sound are left out."}, "run_times": ["structure search with the learned potential PET-MAD and D3 (164 atoms): 254 s on 16 vCPUs (AMD EPYC).", "r²SCAN+rVV10 potentials and edges of a bulk crystal in our DFT code, 2 runs (2 to 3 atoms): 5 to 11 s each on 16 vCPUs (AMD EPYC).", "HSE06 band edges of a bulk crystal in our DFT code (3 atoms): 78 s on 16 vCPUs (Intel Xeon).", "HSE06 band edges of a bulk crystal in our DFT code (2 atoms): 8 s on 16 vCPUs (AMD EPYC).", "r²SCAN+rVV10 relaxation of a slab in our DFT code, 3 runs (80 to 164 atoms): 33 to 440 s each on 16 vCPUs (AMD EPYC).", "r²SCAN+rVV10 single point of a slab in our DFT code, 3 runs (80 to 164 atoms): 21 to 189 s each on 16 vCPUs (AMD EPYC, Intel Xeon).", "HSE06 band edges of ErAuSn, at listed points and over the zone, in our DFT code (3 atoms): 13 s on 16 vCPUs (AMD EPYC).", "HSE06 band edges of ErAuSn over the zone, without and with spin–orbit coupling, each started from r²SCAN, in our DFT code (3 atoms): 47 s on 16 vCPUs (Intel Xeon).", "HSE06 band edges of PbS, at listed points and over the zone, in our DFT code (2 atoms): 9 s on 16 vCPUs (AMD EPYC).", "HSE06 band edges of PbS over the zone, without and with spin–orbit coupling, each started from r²SCAN, in our DFT code (2 atoms): 54 s on 16 vCPUs (Intel Xeon)."]}